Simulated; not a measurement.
{"formula": "FrP3O8", "space_group": "P-3", "property": "orbital make-up of the electronic states", "method": {"name": "r²SCAN, with Löwdin's projections of the states", "program": "our DFT code", "known_error": "In our tests on 61 crystals, our DFT code and VASP agreed within 0.05 eV on a centre and 1 point on a share nine times in ten, but another choice of orbitals often changes a share by 10 to 60% of itself, and typically moves a centre by 0.1 eV, or by 0.3 for an early metal's d and 0.7 for a metal's p."}, "notes": ["Our DFT code projects the states on free atoms' orbitals, made orthogonal by Löwdin's method, and our own script averages over energy, so counts and shares are approximate.", "A shell's centre is the mean energy of the middle 80% of its filled states, over all its element's atoms, and its marks are the means around their 10% and 90% points. Its count includes its share of the bonds, so a formally empty shell has one too.", "What a shell has below the lowest energy that is counted, as in the 2s bands of N, O and F, is left out, so its count can be short.", "Energies are from the valence-band top, and states are counted down to −12 eV. A shell may have gaps between its marks, so its centre is a mean and needn't be a level. Weight in a distant band can pull a mark far out, and the centre too.", "The shares of the highest filled and the lowest empty state are means over any states that are degenerate with them. Those within 0.3 eV can differ, since a flatter band nearby can outweigh that state.", "The values leave out spin–orbit coupling.", "The remaining notes are on the crystal's structure and ground state.", "Nearly all the compounds of Fr from which the hull is built are copies of like elements' compounds, so a missing competing phase is likelier than usual.", "The gap in r²SCAN is typically 20 to 30% too narrow, by our tests."], "caution": "Some of these results are doubtful; see the notes after them.", "structure": {"cell": {"a": 4.558, "c": 9.474}, "sites": [["Fr", "1a", 0, 0, 0], ["P", "1b", 0, 0, 0.5], ["P", "2d", "1/3", "2/3", 0.3364], ["O", "2d", "1/3", "2/3", 0.1803], ["O", "6g", 0.0479, 0.3218, 0.3954]], "relaxed_in": "r²SCAN", "starting_structure": "a guess, made by putting other elements into another crystal's structure, with its cell estimated from like compounds, by learned potentials and a fit to DFT's volumes"}, "values": {"filled_shells": {"P 3p": {"electrons_per_atom": 1.1, "centre_eV": -6.78, "lower_mark_eV": -10.0, "upper_mark_eV": -2.2}, "O 2p": {"electrons_per_atom": 5.0, "centre_eV": -3.03, "lower_mark_eV": -8.1, "upper_mark_eV": -0.4}}, "shares_within_0.3_eV_of_the_valence_band_top_percent": {"O 2p": 95, "P 3p": 1, "the rest": 4}, "shares_within_0.3_eV_of_the_conduction_band_bottom_percent": {"O 2p": 8, "P 3p": 1, "the rest": 91}, "shares_of_the_highest_filled_state_percent": {"O 2p": 97, "the rest": 2}, "shares_of_the_lowest_empty_state_percent": {"O 2p": 6, "the rest": 94}}, "ground_state": {"method": "r²SCAN", "program": "our DFT code", "energy_above_hull_meV_per_atom": 5, "magnetic_order": "none"}, "notes_on_the_results": {"notes": ["The rest of the states lies in shells that aren't named, such as most elements' outer s, or in no orbital, as between the atoms. At the conduction-band bottom it is so large that the named shells are a poor description. Most metals' empty p shells aren't projected on, so their neighbours' counts and shares take in part of that weight."]}, "run_times": {"this_property": ["Our DFT code, r²SCAN single point with density of states (12 atoms, 147 k-points, 1,176-point k-mesh for the density of states): 7 s on 16 vCPUs (AMD EPYC)."]}}